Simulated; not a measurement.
{"material": "Fm-3m Li₂Te(110) on Pca2₁ HfO₂(110)", "family": "junctions of semiconductors and insulators", "design": {"substrate": "HfO2 Pca2_1", "film": "Li2Te", "fit": 1}, "method": "One abrupt interface between two stoichiometric slabs in vacuum, at 0 K, with the film strained to the substrate. Indices are on the axes of each space group's standard setting. Each crystal was relaxed beforehand in r²SCAN+rVV10 in VASP. The learned potential PET-MAD ranked its faces and endings, and with D3 chose the arrangement, and but for magnetic metals and some other magnets set the film's thinning and inner displacements and each slab's far face, which DFT holds as they are. r²SCAN+rVV10 in our DFT code (PAW, 480 eV, dipole correction) relaxed up to 6 Å on each side of the interface, and the same atoms of each slab alone, for up to three pairs of endings. The values are those of the pair with the highest work of separation less the cost of its two cuts, which is the potential's less what the bare slabs gain in DFT. Band edges are those of the unstrained bulk crystals in HSE06, plus any spin–orbit shift from r²SCAN in VASP, lined up by the atoms' potentials in each slab's middle, and followed to the interface along any field there.", "check_against_measurements": {"summary": "The valence offsets were compared with published measurements on 103 pairs, whatever face was measured, and the conduction offsets on 40, many of them derived from measured gaps. They were 0.91 and 0.93 eV off (root mean square). Half of the valence offsets were within 0.38 eV, but 19 missed by over 1 eV, and the worst by 3.9 eV. Sorted afterwards, those with a face that is said to be made neutral by a partly filled plane, or with a warning of a field, did no better than predicting no change, and those with a gap of over 6 eV were about 1.2 eV off. The work and the dipole are unchecked. About a fifth of the library was added after this comparison: most of its magnets, ordered alloys and semimetals, every crystal of over 24 atoms, and those with Pr, Nd or a noble gas.", "properties": {"valence offset": {"bar": "missed, with a mean error in a change of 0.92 eV, against a bar of 0.35 and 1.76 for predicting no change", "least_change_taken_as_resolved": "0.95 eV"}, "conduction offset": {"bar": "missed, with a mean error in a change of 0.70 eV, against a bar of 0.35 and 1.42 for predicting no change", "least_change_taken_as_resolved": "0.95 eV"}}}, "known_limit": "Our DFT code often warns that a k-mesh, which is shifted off Γ, lacks the crystal's symmetry. For 107 bulk crystals with that warning, the HSE06 gaps were within 0.1 eV of VASP's. Its effect on the slabs is untested.", "warnings": ["Nothing tests how far the two crystals would react in time, or whether this interface could be grown. Other faces, endings or oxygen contents can give very different values."], "caution": "Some of these results are doubtful; see the notes after them.", "substrate": {"formula": "HfO2", "space_group": "Pca2_1", "lattice_lengths_A": [5.223, 5.015, 5.037], "face": "(110)", "cells_in_the_ending": 1, "outer_planes_before_relaxing": "HfO₃, Hf at 0.4 Å, O at 0.9 Å, O at 1.3 Å", "on_the_relaxed_bare_face": "each element's outermost atom lies at a depth of 0.0 Å for O and 0.4 Å for Hf", "hse06_gap_eV": 6.04, "r2scan_rvv10_gap_without_spin_orbit_coupling_eV": 4.95, "spin_orbit_coupling_included": true, "bare_ionisation_energy_eV": 7.11, "bare_electron_affinity_eV": 1.07}, "film": {"formula": "Li2Te", "space_group": "Fm-3m", "lattice_lengths_A": [6.484, 6.484, 6.484], "face": "(110)", "cells_in_the_ending": 1, "outer_planes_before_relaxing": "Li₂Te, Li₂Te at 2.3 Å", "on_the_relaxed_bare_face": "each element's outermost atom lies at a depth of 0.0 Å for Te and 0.2 Å for Li", "note": "The lattice lengths are the unstrained crystal's, and the bare levels the strained film's.", "hse06_gap_eV": 2.92, "r2scan_rvv10_gap_without_spin_orbit_coupling_eV": 2.86, "spin_orbit_coupling_included": true, "bare_ionisation_energy_eV": 5.27, "bare_electron_affinity_eV": 2.35}, "fit": "4 cells of Li₂Te(110) on 3 of HfO₂(110), with [1-10] along [1-11], in 109.4 Å² and 276 atoms; the film is strained by −3.3% and −4.9% in the plane and +2.3% along its normal", "values": {"valence_offset_eV": 3.07, "conduction_offset_eV": -0.05, "work_of_separation_J_per_m2": 1.04, "shortest_distance_across_A": 1.82, "interface_dipole_eV": 1.23, "alignment": "between types I and II, as the two conduction edges are nearly level"}, "standard_errors": {"work_of_separation_J_per_m2": 0.05, "valence_offset_eV": 0.38, "conduction_offset_eV": 0.38, "interface_dipole_eV": 0.35}, "definitions": {"valence_offset_eV": "The film's valence edge less the substrate's.", "conduction_offset_eV": "The film's conduction edge less the substrate's.", "work_of_separation_J_per_m2": "The energy to part the interface into two relaxed slabs, with the film still strained.", "shortest_distance_across_A": "The shortest distance between an atom of the substrate and one of the film.", "interface_dipole_eV": "How far joining raises the film's levels against the substrate's, from where a common vacuum level puts them.", "standard_errors": "Rough allowances for tied endings, a field in a slab, charge in r²SCAN's bands or a semimetal's gap on the k-mesh. They aren't statistical, and leave out the method's own error."}, "search": ["the learned potential PET-MAD, with D3's dispersion, relaxed 32 placings of 2 pairs of endings, and has a work of separation of 1.11 J/m² for this one", "HfO₂ ends, before relaxing and in one cell of its face, in HfO₃, Hf at 0.4 Å, O at 0.9 Å, O at 1.3 Å", "Li₂Te ends, before relaxing and in one cell of its face, in Li₂Te, Li₂Te at 2.3 Å"], "other_endings": ["in the same DFT with HfO₂ ending in O, Hf₂O at 0.6 Å, O₂ at 0.9 Å, HfO₃ at 2.4 Å, which ranks 0.02 J/m² behind: valence offset +3.82 eV, conduction offset +0.70 eV, dipole +1.92 eV and work of separation 1.15 J/m², with a bare ionisation energy of 7.17 eV for HfO₂ and Li–O nearest across (its joined cell's furthest atom, of Li, moved 2.94 Å; less sure, for a rearranged joined cell and the start of a reaction or of mixing)", "another pair of endings ties with the first, in this ranking or in the potential's alone, so its values could have come first"], "bonding": "shortest distance across 1.82 Å (Li–O, the film's atom first); contacts within 1.17 times their covalent radii and 0.7 Å of both atoms' shortest: Li–O 8.2 per nm² at 1.82–1.99 Å, Te–Hf 3.7 per nm² at 2.92–3.02 Å", "structure": {"cell_A": [[5.037, 7.24, 0.0], [-10.074, 7.24, 0.0], [0.0, 0.0, 50.4]], "symbols": "O O O Hf Hf O O Hf Hf O O O O O O Hf Hf O O Hf Hf O O O O O O Hf Hf O O Hf Hf O O O O O O Hf Hf O O Hf Hf O O O O O O Hf Hf O O Hf Hf O O O O O O Hf Hf O O Hf Hf O O O O O O Hf Hf O O Hf Hf O O O O O O Hf Hf O O Hf Hf O O O O O O Hf Hf O O Hf Hf O O O O O O Hf Hf O O Hf Hf O O O O O O Hf Hf O O Hf Hf O O O O O O Hf Hf O O Hf Hf O O O O O O Hf Hf O O Hf Hf O O O O O O Hf Hf O O Hf Hf O O O O O O Hf Hf O O Hf Hf O O O Li Li Te Li Li Te Li Li Te Li Li Te Li Li Te Li Li Te Li Li Te Li Li Te Li Li Te Li Li Te Li Li Te Li Li Te Li Li Te Li Li Te Li Li Te Li Li Te Li Li Te Li Li Te Li Li Te Li Li Te Li Li Te Li Li Te Li Li Te Li Li Te Li Li Te Li Li Te Li Li Te Li Li Te Li Li Te Li Li Te Li Li Te Li Li Te", "substrate_atoms": 180, "positions_from_the_learned_potential_A": [[-3.82, 10.55, 7.5], [-1.64, 7.71, 7.53], [-1.22, 10.48, 7.68], [-5.0, 12.14, 7.94], [-5.1, 8.82, 7.98], [-9.23, 6.81, 8.02], [-6.81, 5.32, 8.83], [-2.51, 10.6, 9.25], [-7.53, 7.16, 9.28], [-3.76, 8.91, 9.6], [-4.29, 11.75, 9.7], [-1.22, 8.87, 9.71], [-8.82, 6.79, 11.08], [-1.81, 11.18, 11.12], [-6.3, 6.7, 11.22], [-5.02, 8.48, 11.39], [-5.06, 12.28, 11.54], [-4.33, 10.31, 11.99], [-1.82, 8.82, 12.43], [-7.55, 6.87, 12.94], [-2.52, 10.62, 13.06], [-3.78, 12.44, 13.21], [-4.34, 7.93, 13.28], [-6.29, 5.09, 13.32], [-3.78, 10.28, 14.73], [-1.82, 7.43, 14.76], [-1.26, 10.16, 14.84], [-5.03, 11.99, 14.98], [-5.03, 8.49, 15.11], [-4.34, 13.79, 15.61], [-6.86, 5.05, 16.05], [-2.52, 10.35, 16.55], [-7.55, 6.85, 16.68], [-3.78, 8.67, 16.83], [-4.34, 11.4, 16.9], [-1.26, 8.56, 16.94], [-8.81, 6.51, 18.34], [-1.82, 10.91, 18.38], [-6.29, 6.39, 18.45], [-5.03, 8.22, 18.6], [-5.03, 11.96, 18.73], [-4.33, 10.02, 19.23], [-1.79, 8.52, 19.71], [-7.57, 6.57, 20.15], [-2.5, 10.34, 20.29], [-3.78, 12.16, 20.45], [-4.3, 7.66, 20.52], [-6.3, 4.8, 20.62], [-3.76, 10.04, 21.95], [-6.82, 7.14, 22.01], [-1.28, 9.89, 22.14], [-5.01, 11.75, 22.27], [-5.04, 8.28, 22.29], [-4.22, 13.5, 22.96], [-1.77, 12.02, 23.54], [-2.62, 10.09, 23.82], [-7.43, 6.74, 23.87], [-3.76, 8.36, 23.87], [-4.37, 11.05, 24.09], [-1.31, 8.2, 24.24], [1.21, 3.31, 7.5], [-6.67, 7.71, 7.53], [-6.25, 10.48, 7.68], [0.03, 4.9, 7.94], [-0.06, 1.58, 7.98], [0.85, 6.81, 8.02], [3.27, 5.32, 8.83], [-7.55, 10.6, 9.25], [2.54, 7.16, 9.28], [-8.8, 8.91, 9.6], [0.75, 4.51, 9.7], [-6.26, 8.87, 9.71], [1.26, 6.79, 11.08], [-6.85, 11.18, 11.12], [3.78, 6.7, 11.22], [0.02, 1.24, 11.39], [-0.02, 5.04, 11.54], [0.7, 3.07, 11.99], [-6.86, 8.82, 12.43], [2.52, 6.87, 12.94], [-7.55, 10.62, 13.06], [1.26, 5.2, 13.21], [-9.38, 7.93, 13.28], [-6.29, 12.33, 13.32], [1.26, 3.04, 14.73], [-6.86, 7.43, 14.76], [-6.29, 10.16, 14.84], [0.0, 4.74, 14.98], [0.0, 1.25, 15.11], [0.69, 6.54, 15.61], [3.21, 5.05, 16.05], [-7.55, 10.35, 16.55], [2.52, 6.85, 16.68], [-8.81, 8.67, 16.83], [0.69, 4.16, 16.9], [-6.29, 8.56, 16.94], [1.26, 6.51, 18.34], [-6.86, 10.91, 18.38], [3.78, 6.39, 18.45], [0.0, 0.98, 18.6], [0.0, 4.72, 18.73], [0.7, 2.78, 19.22], [-6.85, 8.52, 19.69], [2.52, 6.57, 20.15], [-7.55, 10.36, 20.23], [1.25, 4.9, 20.48], [-9.38, 7.62, 20.56], [-6.3, 12.07, 20.56], [1.26, 2.68, 21.92], [3.28, 7.01, 22.0], [-6.29, 9.97, 21.94], [-0.01, 4.43, 22.31], [-0.02, 0.91, 22.43], [0.67, 6.27, 22.85], [-6.73, 12.0, 23.62], [-7.59, 10.05, 23.57], [2.43, 6.61, 23.85], [-8.77, 8.37, 24.11], [0.86, 3.87, 24.11], [-6.3, 8.52, 24.08], [-3.82, 3.31, 7.5], [3.4, 7.71, 7.53], [-1.22, 3.24, 7.68], [-5.0, 4.9, 7.94], [-0.06, 8.82, 7.98], [-4.19, 6.81, 8.02], [-1.77, 5.32, 8.83], [-2.51, 3.36, 9.25], [-2.5, 7.16, 9.28], [1.27, 8.91, 9.6], [-4.29, 4.51, 9.7], [-1.22, 1.63, 9.71], [-3.78, 6.79, 11.08], [-1.81, 3.94, 11.12], [-1.26, 6.7, 11.22], [0.02, 8.48, 11.39], [-5.06, 5.04, 11.54], [0.7, 10.31, 11.99], [-1.82, 1.58, 12.43], [-2.52, 6.87, 12.94], [-2.52, 3.38, 13.06], [-3.78, 5.2, 13.21], [0.69, 7.93, 13.28], [-1.26, 5.09, 13.32], [-3.78, 3.04, 14.73], [3.21, 7.43, 14.76], [-1.26, 2.92, 14.84], [-5.03, 4.74, 14.98], [0.0, 8.49, 15.11], [-4.34, 6.54, 15.61], [-1.82, 5.05, 16.05], [-2.52, 3.11, 16.55], [-2.52, 6.85, 16.68], [1.26, 8.67, 16.83], [-4.34, 4.16, 16.9], [-1.26, 1.32, 16.94], [-3.78, 6.51, 18.34], [-1.82, 3.67, 18.38], [-1.26, 6.39, 18.45], [0.0, 8.22, 18.6], [-5.03, 4.72, 18.73], [0.71, 10.02, 19.23], [3.24, 8.53, 19.72], [-2.53, 6.54, 20.1], [-2.52, 3.09, 20.3], [-3.78, 4.91, 20.45], [0.73, 7.67, 20.55], [-1.27, 4.78, 20.6], [-3.77, 2.79, 21.99], [-1.8, 7.11, 21.95], [-1.26, 2.64, 22.15], [-5.06, 4.42, 22.36], [-0.01, 8.25, 22.35], [-4.37, 6.26, 22.84], [-1.73, 4.8, 23.54], [-2.54, 2.81, 23.84], [-2.55, 6.67, 23.68], [1.27, 8.41, 23.94], [-4.25, 3.83, 24.25], [3.75, 8.15, 24.17], [-4.84, 11.17, 42.69], [2.89, 5.57, 42.68], [-4.75, 13.8, 42.9], [4.12, 7.44, 40.54], [-3.56, 12.92, 40.54], [1.54, 6.56, 40.52], [-4.72, 11.08, 38.19], [2.76, 5.66, 38.19], [-4.76, 13.8, 38.19], [4.09, 7.46, 35.85], [-3.53, 12.9, 35.84], [1.54, 6.56, 35.85], [-4.72, 11.08, 33.5], [2.76, 5.66, 33.5], [-4.76, 13.8, 33.5], [4.09, 7.46, 31.16], [-3.53, 12.9, 31.16], [1.54, 6.56, 31.16], [-4.61, 11.21, 28.77], [2.83, 5.56, 28.85], [-4.81, 13.85, 28.74], [-0.04, 1.09, 25.51], [-4.91, 11.7, 25.7], [1.56, 6.46, 26.65], [0.2, 7.55, 42.69], [-2.15, 9.19, 42.68], [0.28, 10.18, 42.9], [-0.92, 11.06, 40.54], [1.48, 9.3, 40.54], [-3.5, 10.18, 40.52], [0.32, 7.46, 38.19], [-2.27, 9.28, 38.19], [0.28, 10.18, 38.19], [-0.94, 11.08, 35.85], [1.5, 9.28, 35.84], [-3.5, 10.18, 35.85], [0.32, 7.46, 33.5], [-2.27, 9.28, 33.5], [0.28, 10.18, 33.5], [-0.94, 11.08, 31.16], [1.5, 9.28, 31.16], [-3.5, 10.18, 31.16], [0.35, 7.52, 28.86], [-2.08, 9.28, 29.03], [0.32, 10.16, 28.93], [-4.59, 4.16, 26.04], [0.08, 8.42, 25.42], [-3.02, 10.14, 26.78], [-7.36, 7.55, 42.69], [0.37, 1.95, 42.68], [-7.27, 10.18, 42.9], [1.6, 3.82, 40.54], [-6.08, 9.3, 40.54], [-0.98, 2.94, 40.52], [-7.24, 7.46, 38.19], [0.24, 2.04, 38.19], [-7.28, 10.18, 38.19], [1.58, 3.84, 35.85], [-6.05, 9.28, 35.84], [-0.98, 2.94, 35.85], [-7.24, 7.46, 33.5], [0.24, 2.04, 33.5], [-7.28, 10.18, 33.5], [1.58, 3.84, 31.16], [-6.05, 9.28, 31.16], [-0.98, 2.94, 31.16], [-7.35, 7.38, 28.68], [0.22, 2.07, 28.72], [-7.16, 10.09, 28.73], [0.79, 4.06, 25.89], [-4.9, 8.62, 25.31], [-1.55, 3.06, 26.65], [-2.32, 3.93, 42.69], [-4.66, 5.57, 42.68], [-2.24, 6.56, 42.9], [-3.44, 7.44, 40.54], [-1.04, 5.68, 40.54], [-6.02, 6.56, 40.52], [-2.2, 3.84, 38.19], [-4.79, 5.66, 38.19], [-2.24, 6.56, 38.19], [-3.46, 7.46, 35.85], [-1.01, 5.66, 35.84], [-6.02, 6.56, 35.85], [-2.2, 3.84, 33.5], [-4.79, 5.66, 33.5], [-2.24, 6.56, 33.5], [-3.46, 7.46, 31.16], [-1.01, 5.66, 31.16], [-6.02, 6.56, 31.16], [-2.33, 3.9, 29.03], [-4.89, 5.54, 28.84], [-2.34, 6.62, 28.95], [-4.68, 8.36, 28.04], [-0.96, 5.61, 27.03], [-5.94, 6.45, 26.5]], "relaxed_positions_A": [[-3.82, 10.55, 7.5], [-1.64, 7.71, 7.53], [-1.22, 10.48, 7.68], [-5.0, 12.14, 7.94], [-5.1, 8.82, 7.98], [-9.23, 6.81, 8.02], [-6.81, 5.32, 8.83], [-2.51, 10.6, 9.25], [-7.53, 7.16, 9.28], [-3.76, 8.91, 9.6], [-4.29, 11.75, 9.7], [-1.22, 8.87, 9.71], [-8.82, 6.79, 11.08], [-1.81, 11.18, 11.12], [-6.3, 6.7, 11.22], [-5.02, 8.48, 11.39], [-5.06, 12.28, 11.54], [-4.33, 10.31, 11.99], [-1.82, 8.82, 12.43], [-7.55, 6.87, 12.94], [-2.52, 10.62, 13.06], [-3.78, 12.44, 13.21], [-4.34, 7.93, 13.28], [-6.29, 5.09, 13.32], [-3.78, 10.28, 14.73], [-1.82, 7.43, 14.76], [-1.26, 10.16, 14.84], [-5.03, 11.99, 14.98], [-5.03, 8.49, 15.11], [-4.34, 13.79, 15.61], [-6.86, 5.05, 16.05], [-2.52, 10.35, 16.55], [-7.55, 6.85, 16.68], [-3.78, 8.67, 16.83], [-4.34, 11.4, 16.9], [-1.26, 8.56, 16.94], [-8.81, 6.51, 18.34], [-1.82, 10.91, 18.38], [-6.29, 6.39, 18.45], [-5.03, 8.22, 18.6], [-5.03, 11.96, 18.73], [-4.34, 10.02, 19.22], [-1.81, 8.52, 19.68], [-7.57, 6.57, 20.16], [-2.5, 10.34, 20.3], [-3.78, 12.16, 20.44], [-4.32, 7.64, 20.5], [-6.29, 4.79, 20.61], [-3.77, 10.04, 21.94], [-6.82, 7.14, 22.0], [-1.29, 9.88, 22.13], [-5.02, 11.74, 22.28], [-5.03, 8.28, 22.29], [-4.22, 13.49, 22.95], [-1.78, 12.01, 23.5], [-2.62, 10.09, 23.84], [-7.43, 6.73, 23.87], [-3.74, 8.36, 23.86], [-4.38, 11.06, 24.1], [-1.29, 8.18, 24.21], [1.21, 3.31, 7.5], [-6.67, 7.71, 7.53], [-6.25, 10.48, 7.68], [0.03, 4.9, 7.94], [-0.06, 1.58, 7.98], [0.85, 6.81, 8.02], [3.27, 5.32, 8.83], [-7.55, 10.6, 9.25], [2.54, 7.16, 9.28], [-8.8, 8.91, 9.6], [0.75, 4.51, 9.7], [-6.26, 8.87, 9.71], [1.26, 6.79, 11.08], [-6.85, 11.18, 11.12], [3.78, 6.7, 11.22], [0.02, 1.24, 11.39], [-0.02, 5.04, 11.54], [0.7, 3.07, 11.99], [-6.86, 8.82, 12.43], [2.52, 6.87, 12.94], [-7.55, 10.62, 13.06], [1.26, 5.2, 13.21], [-9.38, 7.93, 13.28], [-6.29, 12.33, 13.32], [1.26, 3.04, 14.73], [-6.86, 7.43, 14.76], [-6.29, 10.16, 14.84], [0.0, 4.74, 14.98], [0.0, 1.25, 15.11], [0.69, 6.54, 15.61], [3.21, 5.05, 16.05], [-7.55, 10.35, 16.55], [2.52, 6.85, 16.68], [-8.81, 8.67, 16.83], [0.69, 4.16, 16.9], [-6.29, 8.56, 16.94], [1.26, 6.51, 18.34], [-6.86, 10.91, 18.38], [3.78, 6.39, 18.45], [0.0, 0.98, 18.6], [0.0, 4.72, 18.73], [0.69, 2.78, 19.21], [-6.87, 8.51, 19.66], [2.52, 6.57, 20.16], [-7.55, 10.35, 20.24], [1.25, 4.9, 20.46], [-9.39, 7.61, 20.55], [-6.3, 12.06, 20.55], [1.27, 2.68, 21.92], [3.27, 7.02, 21.99], [-6.29, 9.95, 21.94], [-0.01, 4.42, 22.32], [-0.02, 0.91, 22.44], [0.67, 6.26, 22.83], [-6.75, 12.0, 23.56], [-7.59, 10.04, 23.57], [2.41, 6.6, 23.85], [-8.77, 8.37, 24.1], [0.85, 3.85, 24.1], [-6.29, 8.5, 24.07], [-3.82, 3.31, 7.5], [3.4, 7.71, 7.53], [-1.22, 3.24, 7.68], [-5.0, 4.9, 7.94], [-0.06, 8.82, 7.98], [-4.19, 6.81, 8.02], [-1.77, 5.32, 8.83], [-2.51, 3.36, 9.25], [-2.5, 7.16, 9.28], [1.27, 8.91, 9.6], [-4.29, 4.51, 9.7], [-1.22, 1.63, 9.71], [-3.78, 6.79, 11.08], [-1.81, 3.94, 11.12], [-1.26, 6.7, 11.22], [0.02, 8.48, 11.39], [-5.06, 5.04, 11.54], [0.7, 10.31, 11.99], [-1.82, 1.58, 12.43], [-2.52, 6.87, 12.94], [-2.52, 3.38, 13.06], [-3.78, 5.2, 13.21], [0.69, 7.93, 13.28], [-1.26, 5.09, 13.32], [-3.78, 3.04, 14.73], [3.21, 7.43, 14.76], [-1.26, 2.92, 14.84], [-5.03, 4.74, 14.98], [0.0, 8.49, 15.11], [-4.34, 6.54, 15.61], [-1.82, 5.05, 16.05], [-2.52, 3.11, 16.55], [-2.52, 6.85, 16.68], [1.26, 8.67, 16.83], [-4.34, 4.16, 16.9], [-1.26, 1.32, 16.94], [-3.78, 6.51, 18.34], [-1.82, 3.67, 18.38], [-1.26, 6.39, 18.45], [0.0, 8.22, 18.6], [-5.03, 4.72, 18.73], [0.7, 10.02, 19.22], [3.22, 8.53, 19.69], [-2.53, 6.54, 20.12], [-2.52, 3.09, 20.31], [-3.78, 4.91, 20.43], [0.71, 7.65, 20.54], [-1.26, 4.78, 20.59], [-3.78, 2.78, 21.96], [-1.82, 7.11, 21.94], [-1.26, 2.62, 22.14], [-5.06, 4.42, 22.37], [-0.02, 8.25, 22.35], [-4.36, 6.26, 22.83], [-1.76, 4.79, 23.48], [-2.53, 2.8, 23.84], [-2.54, 6.66, 23.7], [1.28, 8.4, 23.92], [-4.26, 3.8, 24.23], [3.75, 8.12, 24.17], [-4.85, 11.15, 42.71], [2.87, 5.55, 42.7], [-4.77, 13.78, 42.91], [4.1, 7.42, 40.55], [-3.58, 12.91, 40.55], [1.52, 6.54, 40.54], [-4.74, 11.06, 38.21], [2.75, 5.65, 38.2], [-4.78, 13.78, 38.2], [4.08, 7.44, 35.86], [-3.55, 12.89, 35.86], [1.52, 6.54, 35.86], [-4.74, 11.06, 33.52], [2.75, 5.65, 33.51], [-4.78, 13.78, 33.51], [4.08, 7.44, 31.17], [-3.55, 12.89, 31.17], [1.52, 6.54, 31.17], [-4.58, 11.19, 28.78], [2.8, 5.54, 28.87], [-4.84, 13.83, 28.59], [-0.05, 1.04, 25.55], [-4.84, 11.7, 25.77], [1.54, 6.43, 26.64], [0.18, 7.53, 42.71], [-2.16, 9.17, 42.7], [0.27, 10.16, 42.91], [-0.94, 11.04, 40.55], [1.46, 9.29, 40.55], [-3.52, 10.16, 40.54], [0.3, 7.44, 38.21], [-2.29, 9.27, 38.2], [0.26, 10.16, 38.2], [-0.96, 11.06, 35.86], [1.49, 9.27, 35.86], [-3.52, 10.16, 35.86], [0.3, 7.44, 33.52], [-2.29, 9.27, 33.51], [0.26, 10.16, 33.51], [-0.96, 11.06, 31.17], [1.49, 9.27, 31.17], [-3.52, 10.16, 31.17], [0.34, 7.49, 28.9], [-2.09, 9.25, 29.08], [0.31, 10.13, 28.9], [-4.57, 4.12, 26.07], [0.08, 8.41, 25.44], [-2.98, 10.05, 26.76], [-7.37, 7.53, 42.71], [0.36, 1.93, 42.7], [-7.29, 10.16, 42.91], [1.58, 3.8, 40.55], [-6.1, 9.29, 40.55], [-1.0, 2.92, 40.54], [-7.26, 7.44, 38.21], [0.23, 2.03, 38.2], [-7.29, 10.16, 38.2], [1.56, 3.82, 35.86], [-6.07, 9.27, 35.86], [-1.0, 2.92, 35.86], [-7.26, 7.44, 33.52], [0.23, 2.03, 33.51], [-7.29, 10.16, 33.51], [1.56, 3.82, 31.17], [-6.07, 9.27, 31.17], [-1.0, 2.92, 31.17], [-7.37, 7.33, 28.72], [0.19, 2.05, 28.75], [-7.17, 10.06, 28.59], [0.79, 4.0, 25.91], [-4.92, 8.59, 25.32], [-1.59, 3.07, 26.62], [-2.34, 3.91, 42.71], [-4.68, 5.55, 42.7], [-2.25, 6.54, 42.91], [-3.45, 7.42, 40.55], [-1.06, 5.67, 40.55], [-6.03, 6.54, 40.54], [-2.22, 3.82, 38.21], [-4.81, 5.65, 38.2], [-2.26, 6.54, 38.2], [-3.48, 7.44, 35.86], [-1.03, 5.65, 35.86], [-6.03, 6.54, 35.86], [-2.22, 3.82, 33.52], [-4.81, 5.65, 33.51], [-2.26, 6.54, 33.51], [-3.48, 7.44, 31.17], [-1.03, 5.65, 31.17], [-6.03, 6.54, 31.17], [-2.35, 3.88, 29.07], [-4.93, 5.49, 28.88], [-2.37, 6.6, 28.93], [-4.69, 8.31, 28.06], [-0.99, 5.62, 27.01], [-5.97, 6.39, 26.49]], "largest_force_eV_per_A": 0.033}, "notes_on_the_results": {"warnings": ["The joined cell has rearranged, moving an atom of Li in Li₂Te by 2.2 Å, and another search could end elsewhere."]}, "run_times": ["structure search with the learned potential PET-MAD and D3 (276 atoms): 804 s on 16 vCPUs (AMD EPYC).", "r²SCAN+rVV10 potentials and edges of a bulk crystal in our DFT code, 2 runs (3 to 12 atoms): 5 to 10 s each on 16 vCPUs (AMD EPYC, Intel Xeon).", "HSE06 band edges of a bulk crystal in our DFT code, 2 runs (3 to 12 atoms): 6 to 11 s each on 16 vCPUs (AMD EPYC, Intel Xeon).", "r²SCAN+rVV10 relaxation of a slab in our DFT code, 5 runs (96 to 276 atoms): 39 to 1,885 s each on 16 vCPUs (AMD EPYC, Intel Xeon).", "r²SCAN+rVV10 single point of a slab in our DFT code, 5 runs (96 to 276 atoms): 72 to 747 s each on 16 vCPUs (Intel Xeon)."]}